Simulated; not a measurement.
{"title": "Ordered monolayers of R–SH (R = pentafluorophenyl) on bare monoclinic HfO₂(-111)", "method": "Plane-wave PAW DFT in VASP 6.6.1, at 0 K with no vibrations. rev-vdW-DF2 relaxed the structures, and r²SCAN+rVV10, optB88-vdW and BEEF-vdW are single points on those. The three vdW-DFs use VASP's recommended PAW datasets at 500 eV, and r²SCAN+rVV10 harder ones at 600 eV. The single points have real-space projectors, a dipole correction and on a metal a finer mesh of k-points than the relaxations. Smearing is Gaussian, of 0.15 eV on a metal and otherwise 0.03, and energies are extrapolated to none. At each density, rigid molecules with extended chains were packed from random starts, the learned potential PET-MAD-S with D3 relaxed and varied the best of those, and DFT relaxed the lowest few. The free molecule is the lowest of up to four conformers, with its chain extended. A second search on the potential began from the lowest arrangements of the heads and their protons that it had found with ethyl tails.", "known_errors": "This kind of calculation missed our marks against measured monolayers, each of which was compared at its measured density, or else at the one with the lowest energy per molecule. For 33 layers the change of work function was off by 0.5 to 0.6 eV (69 to 87%, by the functional), mostly too negative, which is about as poor as guessing one value. Only 8 of those were measured from a clean face, and there rev-vdW-DF2 was off by 0.4 eV (56%). The tilts of 22 were off by 23° (109%), mostly too large. The thicknesses of 13 were off by 18%, and the densities of 18 by 19%, both mostly too small. The energies are unchecked. A second, harder search of 55 random layers found a packing over 0.1 eV lower for 3 of them, by up to 0.3 eV (16%). It moved their changes of work function, which depend strongly on the packing, by about 0.14 eV (12%) on average, and by up to 1.6 eV. Finer k-points moved 16 layers' energies by at most 0.02 eV (0.3% on average). The layer is a perfect crystal with at most three molecules in its cell, on a flat face. So small a cell can space the heads unevenly, which overstates a layer's crowding. A real layer has disordered chains, domains and pinholes, and may rebuild the face, as thiolates do on Cu, Ag and Au by binding adatoms. The search started from the stated form of the head, with acidic protons free to move, so another form may be lower. No barrier to forming the layer, or to its falling apart, was calculated. The energies leave out the entropy that a gas loses on binding, and any solvent, so they don't by themselves say which density forms. ", "face": {"name": "bare monoclinic HfO₂(-111)", "made": "The slab was cut from the bulk crystal, with 3 trilayers, of which the lowest is held. Its back is bare and relaxed. It keeps the lattice constants of r²SCAN+rVV10, and was relaxed again in each layer's own cell."}, "molecule": {"formula": "C₆HF₅S", "smiles": "Sc1c(F)c(F)c(F)c(F)c1F", "R": "pentafluorophenyl"}, "equation": "R–SH → RS* + H*", "notation": "* marks what is on the face, and a negative energy is downhill from the clean face and the gas. The H* is on one of the face's anions. A tilt is from the face's normal, and the thickness runs from the clean face's highest atom to each molecule's highest, both other than H, and is averaged over the cell's molecules. The change of work function is that of the vacuum level over the face, against that under the slab. It leaves out band bending.", "layers": [{"molecules_per_nm²": 3.44, "area_per_molecule_Å²": 29.1, "molecules_in_the_cell": 3, "k_points": "2×2", "energy_of_the_equation_per_molecule_eV": {"rev-vdW-DF2": -1.63, "r²SCAN+rVV10": -1.94, "optB88-vdW": -1.88, "BEEF-vdW": -1.21}, "energy_per_area_in_rev-vdW-DF2_eV_per_nm²": -5.6, "change_of_work_function_eV": {"rev-vdW-DF2": 0.45, "r²SCAN+rVV10": 0.44, "optB88-vdW": 0.47, "BEEF-vdW": 0.56}, "tilt_of_each_tail_degrees": [32, 31, 59], "thickness_Å": 5.8, "each_molecule's_bonds_to_the_face_Å": ["F–Hf 2.56, S–Hf 2.64, S–Hf 3.36", "S–Hf 3.00", "S–Hf 2.62, F–Hf 2.64"], "packings_relaxed_with_the_potential": 384, "DFT's_other_packings_above_it_eV_per_molecule": [0.0, 0.05, 0.05, 0.05, 0.06], "notes_on_the_results": {"doubts": ["Protons moved as it relaxed. In each cell the molecules have given 2 to the face, where by the equation they give 3. The values are of the relaxed structure."]}}, {"molecules_per_nm²": 2.29, "area_per_molecule_Å²": 43.7, "molecules_in_the_cell": 1, "k_points": "3×3", "energy_of_the_equation_per_molecule_eV": {"rev-vdW-DF2": -2.07, "r²SCAN+rVV10": -2.43, "optB88-vdW": -2.27, "BEEF-vdW": -1.6}, "energy_per_area_in_rev-vdW-DF2_eV_per_nm²": -4.8, "change_of_work_function_eV": {"rev-vdW-DF2": 0.19, "r²SCAN+rVV10": 0.21, "optB88-vdW": 0.2, "BEEF-vdW": 0.28}, "tilt_of_each_tail_degrees": [52], "thickness_Å": 4.6, "each_molecule's_bonds_to_the_face_Å": ["S–Hf 2.65, F–Hf 2.73, S–Hf 2.88"], "packings_relaxed_with_the_potential": 176, "DFT's_other_packings_above_it_eV_per_molecule": [0.02]}], "between_the_densities": {"molecules_per_nm²_with_the_lowest_energy_per_molecule": {"rev-vdW-DF2": 2.29, "r²SCAN+rVV10": 2.29, "optB88-vdW": 2.29, "BEEF-vdW": 2.29}, "one_density_is_within_0.05_eV_of_the_lowest_in_every_method": true, "energy_of_each_added_molecule_eV": {"from 2.29 to 3.44 per nm²": {"rev-vdW-DF2": -0.8, "r²SCAN+rVV10": -1.0, "optB88-vdW": -1.1, "BEEF-vdW": -0.4}}, "note": "An added molecule's energy is a small difference between two layers, which magnifies their errors several times."}, "structure_of_one_layer": {"molecules_per_nm²": 3.44, "cell_Å": [[-11.87, 0.0, 0.0], [-0.66, -7.355, 0.0], [0.0, 0.0, 36.0]], "atoms_Å": ["O -10.21 -0.50 1.00 held", "O -1.94 -6.94 1.45 held", "O -1.88 -3.18 1.55 held", "Hf -8.69 -1.37 1.90 held", "O -4.37 -6.73 1.95 held", "Hf -2.47 -1.12 2.16 held", "Hf -6.28 -7.26 2.45 held", "O -4.49 -1.69 2.14 held", "Hf -5.69 -3.36 2.42 held", "O -0.44 -1.58 2.94 held", "O -6.84 -1.47 3.15 held", "O -9.62 -0.62 3.49 held", "O -2.53 -0.78 4.14", "O -5.88 -7.19 4.51", "O -6.03 -3.41 4.75", "Hf -0.79 -1.64 5.05", "O -2.05 -3.25 5.23", "Hf -6.54 -1.42 5.32", "Hf -9.60 -0.16 5.47", "O -8.49 -2.00 5.57", "Hf -4.15 -7.25 5.78", "O -4.47 -1.85 6.07", "O -5.30 -5.44 6.28", "O -1.75 -0.78 6.65", "O -6.49 -0.96 7.34", "O -9.27 -0.08 7.63", "O -3.84 0.01 7.88", "Hf -4.79 -1.96 8.23", "O -6.08 -3.54 8.30", "Hf -4.92 -5.35 8.47", "Hf -1.77 -0.45 8.65", "O -0.56 -2.26 8.82", "Hf -7.56 -0.13 8.93", "O -8.54 -2.16 9.00", "O -2.98 -1.99 9.27", "O -5.85 -1.09 9.83", "O -4.61 -4.18 1.00 held", "O -7.55 -3.26 1.45 held", "O -8.15 -6.86 1.55 held", "Hf -3.09 -5.05 1.90 held", "O -9.97 -3.05 1.95 held", "Hf -8.74 -4.80 2.16 held", "Hf -11.89 -3.58 2.45 held", "O -10.76 -5.37 2.14 held", "Hf -11.95 -7.04 2.42 held", "O -6.70 -5.26 2.94 held", "O -1.23 -5.15 3.15 held", "O -4.02 -4.29 3.49 held", "O -8.80 -4.46 4.12", "O -11.51 -3.49 4.51", "O -12.31 -7.09 4.73", "Hf -7.03 -5.34 5.03", "O -8.31 -6.93 5.20", "Hf -0.96 -5.10 5.29", "Hf -4.01 -3.85 5.49", "O -2.88 -5.68 5.56", "Hf -9.77 -3.58 5.72", "O -10.78 -5.53 6.04", "O -10.90 -1.73 6.29", "O -8.08 -4.51 6.58", "O -0.93 -4.67 7.34", "O -3.66 -3.79 7.64", "O -10.15 -3.69 7.79", "Hf -11.05 -5.64 8.19", "O -12.27 -7.25 8.56", "Hf -10.51 -1.70 8.37", "Hf -8.05 -4.12 8.52", "O -6.87 -5.92 8.78", "Hf -1.93 -3.85 8.89", "O -2.94 -5.78 9.16", "O -9.30 -5.60 9.27", "O -12.13 -4.82 9.82", "S -5.17 -4.11 10.78", "C -4.27 -4.72 12.16", "C -2.94 -4.40 12.39", "F -2.22 -3.70 11.44", "C -2.27 -4.73 13.56", "F -0.97 -4.41 13.74", "C -2.95 -5.41 14.57", "F -2.32 -5.75 15.71", "C -4.29 -5.77 14.37", "F -4.94 -6.45 15.33", "C -4.92 -5.44 13.17", "F -6.20 -5.83 13.01", "S -1.44 -7.22 11.42", "C -1.87 -8.13 12.87", "C -0.98 -8.35 13.92", "F 0.32 -7.96 13.80", "C -1.38 -8.94 15.12", "F -0.48 -9.16 16.10", "C -2.71 -9.30 15.29", "F -3.11 -9.89 16.44", "C -3.63 -9.09 14.26", "F -4.91 -9.46 14.42", "C -3.20 -8.51 13.07", "F -4.12 -8.28 12.10", "S -8.82 -0.16 11.23", "C -8.68 -1.73 11.98", "C -9.63 -2.73 11.78", "F -10.66 -2.52 10.88", "C -9.67 -3.92 12.49", "F -10.66 -4.82 12.27", "C -8.71 -4.16 13.47", "F -8.75 -5.29 14.20", "C -7.71 -3.21 13.68", "F -6.76 -3.44 14.61", "C -7.70 -2.03 12.94", "F -6.70 -1.14 13.17", "H -5.74 -1.40 10.75", "H -11.74 -4.63 10.69", "H 0.57 -0.13 11.43"]}, "run_times": ["rev-vdW-DF2 relaxation of a molecule in VASP, with the learned potential PET-MAD-S choosing the steps (13 atoms): 239 s on 32 vCPUs (AMD EPYC).", "single points of a molecule in VASP, in rev-vdW-DF2, optB88-vdW, BEEF-vdW (13 atoms): 351 s on 32 vCPUs (AMD EPYC).", "single points of a molecule in VASP, in r²SCAN+rVV10 (13 atoms): 213 s on 32 vCPUs (AMD EPYC).", "search over packings with the learned potential PET-MAD-S and D3, 6 runs (99 to 111 atoms): 522 to 1,305 s each on 32 vCPUs (AMD EPYC, Intel Xeon).", "rev-vdW-DF2 relaxation in VASP, with the learned potential PET-MAD-S choosing the steps, 9 runs (72 to 111 atoms): 531 to 1,257 s each on 32 vCPUs (AMD EPYC).", "single points in VASP, in rev-vdW-DF2, optB88-vdW, BEEF-vdW, 2 runs (72 to 111 atoms): 766 to 981 s each on 32 vCPUs (Intel Xeon).", "single points in VASP, in r²SCAN+rVV10, 4 runs (36 to 111 atoms): 640 to 1,670 s each on 32 vCPUs (AMD EPYC, Intel Xeon).", "single points in VASP, in rev-vdW-DF2, with spin (111 atoms): 711 s on 32 vCPUs (Intel Xeon).", "search over packings with the learned potential PET-MAD-S and D3, 6 runs (45 to 49 atoms): 170 to 290 s each on 16 vCPUs (AMD EPYC).", "rev-vdW-DF2 relaxation in VASP, with the learned potential PET-MAD-S choosing the steps, 4 runs (36 to 49 atoms): 553 to 818 s each on 16 vCPUs (AMD EPYC, Intel Xeon).", "single points in VASP, in rev-vdW-DF2, optB88-vdW, BEEF-vdW, 2 runs (36 to 49 atoms): 605 to 701 s each on 16 vCPUs (AMD EPYC).", "single points in VASP, in rev-vdW-DF2, with spin (49 atoms): 543 s on 16 vCPUs (AMD EPYC)."]}